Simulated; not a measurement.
{"series": "Tensile strength of the Σ3 (112)[1-10] symmetric tilt boundary in bcc crystals", "what_changes": "the crystal", "about": "These values are gathered from the members' own records, and the series may have further members that aren't given here. A pair of members is compared in the methods that have both. The methods disagree on it if two put it in opposite orders, each by more than any stated margin, and it's otherwise too close to tell if one is within that margin. Signs are counted likewise. A percentage is null where the mean size is within the margin. Agreement between methods doesn't show that they're right.", "quantities": [{"quantity": "the ideal tensile strength, in GPa", "methods_and_checks": ["Plane-wave PAW DFT in VASP 6.6.1 (our patched build, which its runs name), at 0 K, without vibrations or spin–orbit coupling. A periodic bicrystal is stretched along its boundaries' normal, with its width held at the bulk's and no shear strain, and its atoms are relaxed at each step. The strength is the highest normal stress on that path. r²SCAN, PBEsol and RPBE each have a path of their own, on their own lattice and with their own random shaking. The cell is too small for a crack or a dislocation to start locally, so this is an ideal strength, far above a real one. In our tests, other shaking and a finer k-mesh changed 15 strengths of six boundaries by a median 2%, but one by over 10% (Cu with Bi), and moved Cu's stresses before the peak by up to 9% of its strength, and Al's by about 5%. Merely rerunning an Ir boundary that rearranges changed its strength by up to 12%. Doubling the cell's narrow side lowered the strength of Mo's Σ5 (310) by 11%, and made the Σ3 (111) of Mo and W give way sooner too, but didn't change that of NiAl's Σ5 (310). A second code, our DFT code, with the unstretched cell's height and shear relaxed, gave seven r²SCAN strengths from 5% lower to 0.5% higher. Ideal strengths of grain boundaries have no lab check, as real ones fail from flaws at far lower stresses."], "members": [{"member": "Mo", "r²SCAN": 40.6, "PBEsol": 42.7, "RPBE": 36.7}, {"member": "W", "r²SCAN": 49.4, "PBEsol": 49.6, "RPBE": 43.8}], "agreement": {"margin": 2.5, "all methods": {"on_each_member's_sign": {"agree": 2, "disagree": 0}, "on_each_pair's_order": {"agree": 1, "disagree": 0}}, "PBEsol against r²SCAN": {"on_each_member's_sign": {"agree": 2, "disagree": 0}, "on_each_pair's_order": {"agree": 1, "disagree": 0}, "mean_difference": 1.15, "mean_absolute_difference_as_percent_of_the_mean_size": 2.6, "mean_absolute_difference_in_changes_between_members_as_percent_of_their_mean_size": 21.6}, "RPBE against r²SCAN": {"on_each_member's_sign": {"agree": 2, "disagree": 0}, "on_each_pair's_order": {"agree": 1, "disagree": 0}, "mean_difference": -4.75, "mean_absolute_difference_as_percent_of_the_mean_size": 10.6, "mean_absolute_difference_in_changes_between_members_as_percent_of_their_mean_size": 19.3}}}, {"quantity": "its change from that of the perfect crystal, or of the weaker grain where they differ, in per cent", "methods_and_checks": ["Plane-wave PAW DFT in VASP 6.6.1 (our patched build, which its runs name), at 0 K, without vibrations or spin–orbit coupling. A periodic bicrystal is stretched along its boundaries' normal, with its width held at the bulk's and no shear strain, and its atoms are relaxed at each step. The strength is the highest normal stress on that path. r²SCAN, PBEsol and RPBE each have a path of their own, on their own lattice and with their own random shaking. The cell is too small for a crack or a dislocation to start locally, so this is an ideal strength, far above a real one. In our tests, other shaking and a finer k-mesh changed 15 strengths of six boundaries by a median 2%, but one by over 10% (Cu with Bi), and moved Cu's stresses before the peak by up to 9% of its strength, and Al's by about 5%. Merely rerunning an Ir boundary that rearranges changed its strength by up to 12%. Doubling the cell's narrow side lowered the strength of Mo's Σ5 (310) by 11%, and made the Σ3 (111) of Mo and W give way sooner too, but didn't change that of NiAl's Σ5 (310). A second code, our DFT code, with the unstretched cell's height and shear relaxed, gave seven r²SCAN strengths from 5% lower to 0.5% higher. Ideal strengths of grain boundaries have no lab check, as real ones fail from flaws at far lower stresses."], "members": [{"member": "Mo", "r²SCAN": -8.4, "PBEsol": -6.0, "RPBE": -7.5}, {"member": "W", "r²SCAN": -4.3, "PBEsol": -5.0, "RPBE": -6.1}], "agreement": {"margin": 10.0, "all methods": {"on_each_member's_sign": {"agree": 0, "disagree": 0, "too_close_to_tell": 2}, "on_each_pair's_order": {"agree": 0, "disagree": 0, "too_close_to_tell": 1}}, "PBEsol against r²SCAN": {"on_each_member's_sign": {"agree": 0, "disagree": 0, "too_close_to_tell": 2}, "on_each_pair's_order": {"agree": 0, "disagree": 0, "too_close_to_tell": 1}, "mean_difference": 0.85, "mean_absolute_difference_as_percent_of_the_mean_size": null, "mean_absolute_difference_in_changes_between_members_as_percent_of_their_mean_size": null}, "RPBE against r²SCAN": {"on_each_member's_sign": {"agree": 0, "disagree": 0, "too_close_to_tell": 2}, "on_each_pair's_order": {"agree": 0, "disagree": 0, "too_close_to_tell": 1}, "mean_difference": -0.45, "mean_absolute_difference_as_percent_of_the_mean_size": null, "mean_absolute_difference_in_changes_between_members_as_percent_of_their_mean_size": null}}}]}